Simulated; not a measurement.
{"formula": "Ra3Tc2O7", "space_group": "I4/mmm", "property": "altermagnetism and spin splitting", "method": {"name": "r²SCAN", "program": "dft", "known_error": "Its classing of a given order agreed with a second analysis for all 137 antiferromagnets in our tests, so it is as sure as the calculated order and structure."}, "notes": ["The values leave out spin–orbit coupling.", "The remaining notes are on the crystal's structure and ground state.", "Nearly all the compounds of Ra from which the hull is built are copies of like elements' compounds, so a missing competing phase is likelier than usual.", "r²SCAN can choose the wrong magnetic order, or give one to a crystal that really has none."], "caution": "The crystal's structure or ground state is in some doubt; see the notes after the results.", "structure": {"cell": {"a": 4.083, "c": 22.07}, "sites": [["Ra", "2a", 0, 0, 0], ["Ra", "4e", 0, 0, 0.1838], ["Tc", "4e", 0, 0, 0.4061], ["O", "2b", 0, 0, 0.5], ["O", "4e", 0, 0, 0.315], ["O", "8g", 0, 0.5, 0.0946]], "relaxed_in": "r²SCAN", "starting_structure": "a guess, made by putting other elements into another crystal's structure, with its cell estimated from like compounds, by learned potentials and a fit to DFT's volumes"}, "values": {"is_altermagnet": false, "largest_spin_moment_within_a_sphere_μB": 1.53}, "ground_state": {"method": "r²SCAN", "program": "dft", "energy_above_hull_meV_per_atom": 7, "magnetic_order": "antiferromagnetic"}, "notes_on_the_results": {"notes": ["In the calculated order, spins are opposed in all of the Tc–Tc pairs at 4.08 Å and in all at 4.14 Å. The real crystal's pattern can be another.", "It isn't an altermagnet, since a translation takes one spin's atoms to the other's, which makes the two spins' bands the same at every k-point. None of the orders that were searched is one.", "The remaining notes are on the crystal's structure and ground state.", "Without a U, the gap in r²SCAN of a compound with moments on an open d shell can be several times too narrow."]}}